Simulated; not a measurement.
{"reaction": "Rh(MeCp) + CH4 → RhH(MeCp)(CH3)", "what": "Oxidative addition in the gas: the metal inserts into the C–H bond of CH4.", "abbreviations": {"MeCp": "methylcyclopentadienyl, C6H7"}, "about": "One reaction of two uncharged molecules in the gas. The first is a precursor for atomic layer or chemical vapour deposition, a fragment of one or the product of its earlier exchanges, and the other a co-reactant, etchant, by-product or radical that it may meet. Such reactions run where doses overlap, and are only analogues of those on a surface. The reaction was listed by rule, so the same pair may react faster in another way, and its molecules may never have been made. Each is taken as a monomer, though some, such as BH3 and many of Al's, dimerise. Formulas show which atoms are joined, and no multiple bonds.", "method": {"program": "PySCF 2.15.1, in Gaussian basis sets with density fitting. Elements beyond Kr have scalar-relativistic core potentials, and lighter ones no relativity.", "search": "The learned potential OrbMol-v2 searched each molecule's shapes, conformers and spins. It sought the path from random guesses with the bonds half made, and by drawing the free molecules together, and followed each saddle down on both sides. Isomers of one complex are taken to interconvert freely.", "structures": "The lowest few forms of each molecule and the lowest path's saddles were relaxed in ωB97X-D3(BJ), in def2-TZVP with def2-SVP on C and H. So were that path's intermediates, and the reactants' complex and the deepest one where the potential binds them by over 34 kJ/mol, in one whole spin. That functional also gave the harmonic vibrations (by finite differences), the dipoles, the Mayer bond orders and the Hirshfeld charges, whose free atoms are spherical, spin-restricted Hartree–Fock ones.", "energies": "Single points on those structures in def2-TZVPD, with no counterpoise correction. ωB97M-V is the main method, and each molecule has the spin that is lowest in it. Open shells are unrestricted, and so is a singlet saddle, pair's complex or molecule with a partly filled d shell, where ωB97X-D3(BJ) finds that lower. Those states were tested for stability only in that functional, from which the others start. The d⁰ molecules of Cr, Ru and Os were tested too, unless a doubt says otherwise, but are taken as open shells only where all four functionals prefer that by 8 kJ/mol or more, since exact exchange favours it. Other singlet molecules are restricted and untested. r²SCAN has no exact exchange, and usually puts barriers too low. Spin–orbit coupling is left out, but for the levels of free O, OH and halogen atoms, which are from separate first-order PBE0 runs in our DFT code.", "CCSD(T)": "On restricted Hartree–Fock orbitals with a frozen core, in def2-TZVPP, plus MP2's change on going to def2-QZVPP. It isn't extrapolated to a complete basis. Transition metals' outer s and p shells, and the d shells of Ga to Br and In to I, are correlated in these valence bases with no counterpoise correction, which overbinds their saddles and complexes (by up to 26 kJ/mol, or 39%, in a few tests in MP2).", "thermal_terms": "Ideal gases at 1 bar, of rigid rotors with unscaled harmonic vibrations, each in one conformer. The entropy of modes under about 100 cm⁻¹ is damped by Grimme's formula. All the methods share these terms.", "rates": "Transition-state theory from the free reactants over each saddle, with Eckart's tunnelling. That is in series with their meeting, as hard spheres 5 Å across, and with the products' parting, by detailed balance with such a meeting (or for a single product, with its falling apart at kT/h). They're forward rates, in the limit of high pressure, with any complex in a steady state. An error of 10 kJ/mol changes one eightfold at 300 °C. The shared entropies' error can be tenfold too, and isn't in the spread."}, "known_errors": ["Against measurements on small molecules, ωB97M-V missed three of our five marks. Its reaction enthalpies are off by 7 kJ/mol on average (8%) in 27 cases with no transition metal, which passed, and by 20 (24%) in 14 with one, which missed. Its 16 rates of abstraction are off threefold on average, which passed. Its 12 other rates are off twentyfold, and their changes between like cases by 106%, which missed. The worst are its only two of transition metals: Ti(NMe2)4 with NH3 is ten million times too slow, for no known reason, and Fe(CO)4 with H2, which changes spin, 20,000 times too fast. Its 20 activation energies are off by 7 kJ/mol (42%), which missed. In that order CCSD(T), which lacks that Ti case, is off by 6%, 16%, elevenfold, eightfold and 21%. Four more cases have no calculated rate. Nearly all the rates are of silanes and germanes, and none is of Mo, W, Ru, Rh or Ir, nor of an exchange between centres, a silylation, an addition to an oxo or a transfer of O.", "In 47 random cases with a rate, most of them small, a separate search from other random starts gave one over ten times higher in 1 (2%), by 300,000 times, and over ten times lower in 2.", "DFT refines only the potential's lowest saddle for a stage, unless that fails. "], "molecules": {"Rh(MeCp)": {"spin": "triplet", "other_spins_over_it_kJ_mol": {"singlet, as one determinant that mixes spins (⟨S²⟩ is 1.00 in ωB97M-V), so the pure spin's gap can be twice this": {"ωB97M-V": 26.9, "PW6B95-D3(BJ)": 24.5, "PBE0-D3(BJ)": 25.5, "r²SCAN-D4": 23.5}}, "charges_e": ["Rh +0.23"], "dipole_D": 1.52, "symmetry_number": 1}, "CH4": {"spin": "singlet", "reacting_bonds": ["C–H 1.10 Å, order 1.00"], "dipole_D": 0.0, "symmetry_number": 12}, "RhH(MeCp)(CH3)": {"spin": "singlet", "reacting_bonds": ["Rh–C 2.03 Å, order 0.97", "Rh–H 1.56 Å, order 0.88"], "charges_e": ["Rh +0.31"], "dipole_D": 2.37, "symmetry_number": 1}}, "the_parted_bond_in_the_product": "C–H 2.33 Å, order 0.07", "reaction_enthalpy_at_298_K_kJ_mol": {"ωB97M-V": -51.2, "PW6B95-D3(BJ)": -50.1, "PBE0-D3(BJ)": -62.6, "r²SCAN-D4": -99.5, "CCSD(T)": -85.7, "range": "49.4 kJ/mol, 71% of their mean size", "signs": "agree"}, "of_which_zero_point_kJ_mol": 1.4, "reaction_entropy_at_298_K_J_mol_K": -148.4, "ωB97M-V_reaction_free_energy_at_1_bar_kJ_mol": {"100 °C": 4.4, "200 °C": 19.5, "300 °C": 34.4, "400 °C": 49.0}, "paths": [{"whole_spin": "singlet", "tries": 176, "path": "The lowest found. A lower one may exist.", "stages": [{"no_barrier": "On the potential the free reactants can fall together into an intermediate with both the old and the new bonds with no barrier. ωB97X-D3(BJ) single points at 19 places on that approach, from +48 to -5 kJ/mol over those molecules in their lowest spins, show none over 4 kJ/mol, though one between two of them wouldn't show, and that functional and basis tend to bind more than ωB97M-V does."}, {"saddle_between": "an intermediate with both the old and the new bonds and the product, by descents on the potential, whose saddle is like this one", "imaginary_mode_cm-1": "702i", "enthalpy_over_the_free_reactants_at_298_K_kJ_mol": {"ωB97M-V": 8.1, "PW6B95-D3(BJ)": 9.2, "PBE0-D3(BJ)": -1.8, "r²SCAN-D4": -24.4, "CCSD(T)": -21.2, "range": "33.6 kJ/mol, 260% of their mean size", "signs": "differ"}, "of_which_zero_point_kJ_mol": -2.4, "entropy_at_298_K_J_mol_K": -146.4, "parting": ["C–H 1.40 Å, order 0.46"], "forming": ["Rh–C 2.15 Å, order 0.58", "Rh–H 1.60 Å, order 0.54"], "charge_on_the_first_reactants_atoms_e": 0.08, "structure_Å": "Rh 0.00 0.00 0.00; C 1.15 2.93 -0.87; H 0.24 3.37 -0.44; H 1.96 3.02 -0.13; H 1.43 3.54 -1.75; C 0.93 1.51 -1.27; C -0.31 0.99 -1.87; H -1.20 1.59 -2.07; C -0.11 -0.36 -2.23; H -0.82 -1.03 -2.72; C 1.18 -0.71 -1.73; H 1.62 -1.71 -1.78; C 1.88 0.46 -1.28; H 2.91 0.51 -0.92; C -0.46 0.99 1.85; H -0.03 0.24 2.55; H 0.21 1.86 1.79; H -1.40 1.34 2.30; H -1.28 0.47 0.84"}]}, {"whole_spin": "triplet", "tries": 288, "path": "The lowest found, which DFT didn't confirm whole, so it has no rate. A lower one may exist.", "stages": [{"no_saddle_in_DFT": "The potential has one between the reactants' complex and an intermediate with both the old and the new bonds. DFT converged one from it, but its descents didn't reach those minima.", "electronic_energy_of_the_potentials_saddle_over_the_free_reactants_kJ_mol": {"ωB97M-V": 256.4, "PW6B95-D3(BJ)": 246.8, "PBE0-D3(BJ)": 247.2, "r²SCAN-D4": 245.4, "range": "11.0 kJ/mol, 4% of their mean size", "signs": "agree"}}, {"imaginary_mode_cm-1": "277i", "enthalpy_over_the_free_reactants_at_298_K_kJ_mol": {"ωB97M-V": 29.0, "PW6B95-D3(BJ)": 27.9, "PBE0-D3(BJ)": 11.2, "r²SCAN-D4": -23.6, "range": "52.6 kJ/mol, 229% of their mean size", "signs": "differ"}, "of_which_zero_point_kJ_mol": -7.1, "entropy_at_298_K_J_mol_K": -122.9, "parting": ["C–H 1.86 Å, order 0.25"], "forming": ["Rh–C 2.06 Å, order 0.87", "Rh–H 1.55 Å, order 0.74"], "charge_on_the_first_reactants_atoms_e": 0.15, "spin_on_them": 1.8, "structure_Å": "Rh 0.00 0.00 0.00; C 0.93 -3.22 0.56; H 1.68 -2.93 1.31; H 1.41 -3.29 -0.42; H 0.56 -4.23 0.83; C -0.21 -2.24 0.54; C -0.70 -1.49 1.64; H -0.29 -1.50 2.65; C -1.83 -0.73 1.20; H -2.44 -0.07 1.81; C -2.05 -1.02 -0.18; H -2.84 -0.61 -0.81; C -1.04 -1.93 -0.60; H -0.93 -2.36 -1.59; C 1.43 1.48 -0.21; H 1.35 -0.32 -0.68; H 2.51 1.32 -0.13; H 1.21 2.03 -1.13; H 1.09 2.06 0.67"}], "lowest_complexes_found": [{"what": "the reactants' complex", "enthalpy_over_the_free_reactants_at_298_K_kJ_mol": {"ωB97M-V": -38.3, "PW6B95-D3(BJ)": -38.2, "PBE0-D3(BJ)": -44.2, "r²SCAN-D4": -57.9, "range": "19.7 kJ/mol, 44% of their mean size", "signs": "agree"}, "entropy_at_298_K_J_mol_K": -119.6, "parting": ["C–H 1.12 Å, order 0.89"], "forming": ["Rh–C 2.43 Å, order 0.24", "Rh–H 2.06 Å, order 0.12"], "other_bonds_between_the_two": ["Rh–H 2.07 Å, order 0.12"], "charge_on_the_first_reactants_atoms_e": -0.06, "spin_on_them": 1.9}]}], "rates": {"whole_spin": "singlet", "°C": [100, 200, 300, 400], "log10_rate_constant_cm3_per_molecule_and_s": {"ωB97M-V": [-15.1, -14.8, -14.5, -14.2], "PW6B95-D3(BJ)": [-15.3, -14.9, -14.6, -14.3], "PBE0-D3(BJ)": [-13.8, -13.7, -13.6, -13.5], "r²SCAN-D4": [-10.7, -11.2, -11.6, -11.8], "CCSD(T)": [-11.1, -11.6, -11.9, -12.0], "range": [4.6, 3.7, 3.0, 2.5]}, "ωB97M-V_log10_chance_per_collision": [-5.9, -5.6, -5.3, -5.1], "ωB97M-V_limited_at_300_°C_by": "a saddle", "ωB97M-V_tunnelling_factor_at_the_highest_saddle": [1.4, 1.2, 1.1, 1.1]}, "doubts": ["A single product has to lose its energy in collisions, so at a reactor's low pressure the rate can be far lower, or the product may fall apart in another way.", "Some of these results are doubtful; see the notes after them."], "notes_on_the_results": {"doubts": ["The rate is the singlet path's, which the reactants in their lowest spins can reach only by a change of spin. That crossing wasn't calculated, and can make it far slower."]}, "run_times": ["search over shapes, conformers and spins, with the learned potential OrbMol-v2, 3 runs (5 to 19 atoms): 9 to 129 s each on 4 vCPUs (AMD EPYC, Intel Xeon).", "ωB97X-D3(BJ) relaxations and vibrations, and single points in four functionals, in PySCF (14 atoms): 1,414 s on 8 vCPUs (AMD EPYC).", "ωB97X-D3(BJ) relaxations and vibrations, and single points in four functionals, in PySCF (5 atoms): 15 s on 4 vCPUs (AMD EPYC).", "ωB97X-D3(BJ) relaxations and vibrations, and single points in four functionals, in PySCF (19 atoms): 899 s on 16 vCPUs (AMD EPYC).", "search for a reaction's path, with the learned potential OrbMol-v2, 4 runs (19 atoms): 618 to 2,494 s each on 16 vCPUs (AMD EPYC).", "ωB97X-D3(BJ) single points along a path, in PySCF (19 atoms): 1,063 s on 8 vCPUs (AMD EPYC).", "ωB97X-D3(BJ) saddle search and vibrations, and single points in four functionals, in PySCF, 3 runs (19 atoms): 706 to 6,245 s each on 8 vCPUs (AMD EPYC, Intel Xeon).", "CCSD(T) in a triple-zeta basis, and MP2 in that and a quadruple-zeta one, in PySCF, 3 runs (14 to 19 atoms): 3,523 to 9,643 s each on 32 vCPUs (AMD EPYC, Intel Xeon).", "ωB97X-D3(BJ) relaxation of a complex, its vibrations, and single points in four functionals, in PySCF (19 atoms): 2,782 s on 8 vCPUs (AMD EPYC).", "CCSD(T) in a triple-zeta basis, and MP2 in that and a quadruple-zeta one, in PySCF (5 atoms): 7 s on 4 vCPUs (AMD EPYC)."]}